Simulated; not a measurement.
{"material": "I-42d CuBSe₂(101) on Ia-3 Gd₂O₃(110)", "family": "junctions of semiconductors and insulators", "design": {"substrate": "Gd2O3", "film": "CuBSe2", "fit": 1}, "method": "One abrupt interface between two stoichiometric slabs in vacuum, at 0 K, with the film strained to the substrate. Indices are on the axes of each space group's standard setting. Each crystal was relaxed beforehand in r²SCAN+rVV10 in VASP. The learned potential PET-MAD ranked its faces and endings, and with D3 chose the arrangement, and but for magnetic metals and some other magnets set the film's thinning and inner displacements and each slab's far face, which DFT holds as they are. r²SCAN+rVV10 in our DFT code (PAW, 480 eV, dipole correction) relaxed up to 6 Å on each side of the interface, and the same atoms of each slab alone, for up to three pairs of endings. The values are those of the pair with the highest work of separation less the cost of its two cuts, which is the potential's less what the bare slabs gain in DFT. Band edges are those of the unstrained bulk crystals in HSE06, plus any spin–orbit shift from r²SCAN in VASP, lined up by the atoms' potentials in each slab's middle, and followed to the interface along any field there.", "check_against_measurements": {"summary": "The valence offsets were compared with published measurements on 103 pairs, whatever face was measured, and the conduction offsets on 40, many of them derived from measured gaps. They were 0.91 and 0.93 eV off (root mean square). Half of the valence offsets were within 0.38 eV, but 19 missed by over 1 eV, and the worst by 3.9 eV. Sorted afterwards, those with a face that is said to be made neutral by a partly filled plane, or with a warning of a field, did no better than predicting no change, and those with a gap of over 6 eV were about 1.2 eV off. The work and the dipole are unchecked. About a fifth of the library was added after this comparison: most of its magnets, ordered alloys and semimetals, every crystal of over 24 atoms, and those with Pr, Nd or a noble gas.", "properties": {"valence offset": {"bar": "missed, with a mean error in a change of 0.92 eV, against a bar of 0.35 and 1.76 for predicting no change", "least_change_taken_as_resolved": "0.95 eV"}, "conduction offset": {"bar": "missed, with a mean error in a change of 0.70 eV, against a bar of 0.35 and 1.42 for predicting no change", "least_change_taken_as_resolved": "0.95 eV"}}}, "known_limit": "Where our DFT code holds a lanthanide's 4f shell in the core, it uses pslibrary's PAW files with an added f projector. That projector was set by agreement with VASP, so a repeat in VASP isn't wholly independent. Our DFT code often warns that a k-mesh, which is shifted off Γ, lacks the crystal's symmetry. For 107 bulk crystals with that warning, the HSE06 gaps were within 0.1 eV of VASP's. Its effect on the slabs is untested.", "warnings": ["The 4f electrons of Gd are held in the core, as for a trivalent atom, by pslibrary's PAW files with an added f projector that was set by agreement with VASP.", "Only those faces of Gd₂O₃ that have small cells were tried, so it may have one of lower energy.", "Nothing tests how far the two crystals would react in time, or whether this interface could be grown. Other faces, endings or oxygen contents can give very different values."], "caution": "Some of these results are doubtful; see the notes after them.", "substrate": {"formula": "Gd2O3", "space_group": "Ia-3", "lattice_lengths_A": [10.717, 10.717, 10.717], "face": "(110)", "cells_in_the_ending": 1, "outer_planes_before_relaxing": "GdO₃, Gd₃O₂ at 0.4 Å, O at 0.6 Å, Gd₃O₃ at 2.1 Å", "on_the_relaxed_bare_face": "each element's outermost atom lies at a depth of 0.0 Å for O and 0.2 Å for Gd", "hse06_gap_eV": 5.39, "r2scan_rvv10_gap_without_spin_orbit_coupling_eV": 4.34, "spin_orbit_coupling_included": true, "bare_ionisation_energy_eV": 5.9, "bare_electron_affinity_eV": 0.51}, "film": {"formula": "CuBSe2", "space_group": "I-42d", "lattice_lengths_A": [5.273, 5.273, 9.643], "face": "(101)", "cells_in_the_ending": 1, "outer_planes_before_relaxing": "Cu, Se at 0.6 Å, Cu at 1.2 Å, Se at 1.9 Å", "on_the_relaxed_bare_face": "each element's outermost atom lies at a depth of 0.0 Å for Se, 0.2 Å for Cu and 2.0 Å for B", "note": "The lattice lengths are the unstrained crystal's, and the bare levels the strained film's.", "hse06_gap_eV": 2.34, "r2scan_rvv10_gap_without_spin_orbit_coupling_eV": 1.66, "spin_orbit_coupling_included": true, "bare_ionisation_energy_eV": 5.14, "bare_electron_affinity_eV": 2.8}, "fit": "3 cells of CuBSe₂(101) on 1 of Gd₂O₃(110), with [1-3-1] along [1-1-1], in 81.2 Å² and 196 atoms; the film is strained by −2.5% and −4.2% in the plane and +2.9% along its normal", "values": {"valence_offset_eV": 2.44, "conduction_offset_eV": -0.61, "work_of_separation_J_per_m2": 1.22, "shortest_distance_across_A": 1.82, "interface_dipole_eV": 1.69, "alignment": "straddling (type I), with the lower conduction edge in CuBSe₂ and the higher valence edge in CuBSe₂"}, "standard_errors": {"work_of_separation_J_per_m2": 0.02, "valence_offset_eV": 0.06, "conduction_offset_eV": 0.06, "interface_dipole_eV": 0.05, "shortest_distance_across_A": 0.02}, "definitions": {"valence_offset_eV": "The film's valence edge less the substrate's.", "conduction_offset_eV": "The film's conduction edge less the substrate's.", "work_of_separation_J_per_m2": "The energy to part the interface into two relaxed slabs, with the film still strained.", "shortest_distance_across_A": "The shortest distance between an atom of the substrate and one of the film.", "interface_dipole_eV": "How far joining raises the film's levels against the substrate's, from where a common vacuum level puts them.", "standard_errors": "Rough allowances for tied endings, a field in a slab, charge in r²SCAN's bands or a semimetal's gap on the k-mesh. They aren't statistical, and leave out the method's own error."}, "search": ["the learned potential PET-MAD, with D3's dispersion, relaxed 128 placings of 4 pairs of endings, and has a work of separation of 1.27 J/m² for this one", "Gd₂O₃ ends, before relaxing and in one cell of its face, in GdO₃, Gd₃O₂ at 0.4 Å, O at 0.6 Å, Gd₃O₃ at 2.1 Å", "CuBSe₂ ends, before relaxing and in one cell of its face, in Cu, Se at 0.6 Å, Cu at 1.2 Å, Se at 1.9 Å", "the potential has no spin, and was given Y in place of Gd"], "other_endings": ["in the same DFT with Gd₂O₃ ending in Gd₃O₃, GdO₃ at 0.4 Å, GdO₃ at 1.9 Å, Gd₃O₂ at 2.2 Å, which ranks 0.03 J/m² behind: valence offset +2.32 eV, conduction offset −0.73 eV, dipole +1.78 eV and work of separation 1.19 J/m², with a bare ionisation energy of 5.69 eV for Gd₂O₃ and Cu–O nearest across (its joined cell's furthest atom, of Cu, moved 1.07 Å)", "in the same DFT with CuBSe₂ ending in Se, B at 0.4 Å, Se at 0.9 Å, B at 1.5 Å, which ranks 0.26 J/m² behind: valence offset +1.81 eV, conduction offset −1.24 eV, dipole +1.53 eV and work of separation 0.97 J/m², with a bare ionisation energy of 5.62 eV for CuBSe₂ and B–O nearest across (its joined cell's furthest atom, of O, moved 0.94 Å)", "another pair of endings ties with the first, in this ranking or in the potential's alone, so its values could have come first"], "bonding": "shortest distance across 1.82 Å (Cu–O, the film's atom first); contacts within 1.17 times their covalent radii and 0.7 Å of both atoms' shortest: Cu–O 3.7 per nm² at 1.82–1.88 Å, Se–Gd 4.9 per nm² at 2.96–3.38 Å, Cu–Gd 3.7 per nm² at 3.37–3.71 Å", "structure": {"cell_A": [[9.281, 0.0, 0.0], [-3.094, 8.75, 0.0], [0.0, 0.0, 50.4]], "symbols": "Gd O O O Gd Gd O O O Gd O Gd O O Gd Gd O O Gd O Gd O O O Gd Gd O O O Gd O Gd O O Gd Gd O O Gd O Gd O O O Gd Gd O O O Gd O Gd O O Gd Gd O O Gd O Gd O O O Gd Gd O O O Gd O Gd O O Gd Gd O O Gd O Gd O O O Gd Gd O O O Gd O Gd O O Gd Gd O O Gd O Se B Se B Se Cu Se Cu Se B Se B Se Cu Se Cu Se B Se B Se Cu Se Cu Se B Se B Se Cu Se Cu Se B Se B Se Cu Se Cu Se B Se B Se Cu Se Cu Se B Se B Se Cu Se Cu Se B Se B Se Cu Se Cu Se B Se B Se Cu Se Cu Se B Se B Se Cu Se Cu Se B Se B Se Cu Se Cu Se B Se B Se Cu Se Cu", "substrate_atoms": 100, "positions_from_the_learned_potential_A": [[1.77, 5.19, 6.83], [5.5, 8.12, 6.8], [5.23, 0.87, 6.76], [3.97, 5.2, 6.87], [4.45, 2.97, 7.02], [-1.78, 7.34, 7.03], [6.57, 3.3, 7.16], [2.1, 3.13, 7.1], [-0.42, 5.6, 6.99], [7.39, 1.2, 7.18], [-0.76, 8.65, 8.35], [4.45, 6.7, 8.38], [2.08, 6.52, 8.5], [-0.49, 2.3, 8.65], [-1.51, 4.33, 8.61], [1.52, 8.74, 8.68], [6.69, 6.4, 8.78], [4.06, 2.18, 9.02], [1.71, 2.02, 8.96], [6.86, 0.11, 9.02], [-1.33, 7.49, 10.38], [6.68, 3.29, 10.42], [4.11, 5.67, 10.4], [-0.48, 5.33, 10.51], [1.74, 5.74, 10.59], [7.92, 1.39, 10.58], [2.07, 3.52, 10.66], [0.83, 7.92, 10.74], [0.86, 0.79, 10.76], [4.46, 3.44, 10.82], [3.95, 8.74, 12.1], [7.54, 4.51, 12.19], [-2.35, 6.8, 12.2], [3.83, 1.87, 12.33], [4.64, 6.56, 12.42], [1.55, 2.19, 12.42], [-0.74, 2.5, 12.52], [2.35, 6.32, 12.65], [1.74, 8.61, 12.66], [5.33, 4.38, 12.74], [7.93, 0.96, 14.08], [2.24, 3.55, 14.15], [-0.86, 5.19, 14.17], [1.01, 0.88, 14.25], [-1.74, 7.38, 14.32], [4.45, 3.01, 14.32], [0.49, 7.81, 14.39], [5.18, 7.49, 14.47], [5.7, 1.11, 14.48], [1.35, 5.61, 14.56], [5.45, 4.3, 15.89], [1.35, 2.32, 15.98], [8.27, 2.14, 15.99], [2.6, 6.7, 16.12], [4.64, 0.0, 16.21], [-1.55, 4.38, 16.21], [3.58, 2.05, 16.31], [-2.08, 6.61, 16.44], [4.83, 6.43, 16.45], [0.74, 4.45, 16.53], [4.83, 3.14, 17.87], [0.49, 7.64, 17.94], [1.01, 1.26, 17.95], [5.7, 0.94, 18.04], [7.93, 1.37, 18.11], [1.74, 5.74, 18.11], [5.18, 7.87, 18.18], [7.04, 3.56, 18.26], [3.95, 5.2, 18.27], [-1.74, 7.79, 18.35], [0.85, 4.36, 19.65], [4.43, 0.13, 19.73], [3.82, 2.41, 19.73], [6.93, 6.23, 19.9], [1.55, 2.17, 19.95], [4.64, 6.57, 19.95], [2.37, 6.9, 20.01], [8.55, 1.96, 20.2], [-1.33, 4.23, 20.17], [-0.89, 8.74, 20.25], [1.76, 5.36, 21.58], [5.31, 7.91, 21.72], [5.33, 0.88, 21.7], [4.09, 5.25, 21.72], [4.45, 3.05, 21.83], [-1.75, 7.36, 21.84], [6.7, 3.43, 21.95], [2.15, 3.12, 21.96], [-0.49, 5.45, 22.02], [7.58, 1.23, 22.11], [2.42, 0.05, 23.11], [4.33, 6.74, 23.42], [2.1, 6.76, 23.17], [-0.34, 2.41, 23.42], [-1.49, 4.3, 23.58], [4.65, 0.04, 23.62], [6.53, 6.16, 23.73], [4.05, 2.3, 23.93], [1.77, 1.98, 23.77], [6.88, 0.09, 23.97], [2.37, 8.13, 43.64], [2.3, 6.38, 42.77], [0.6, 5.4, 42.92], [4.73, 0.59, 42.16], [3.83, 5.75, 41.73], [-0.24, 6.45, 40.96], [6.8, 6.1, 40.37], [2.94, 6.76, 39.81], [0.89, 6.06, 38.95], [1.03, 4.05, 38.6], [4.35, 6.24, 38.0], [0.16, 7.2, 37.4], [-1.78, 6.66, 37.05], [3.45, 7.41, 36.18], [1.23, 6.94, 35.62], [1.53, 4.68, 35.06], [4.61, 6.95, 34.19], [0.63, 7.86, 33.84], [-1.2, 7.14, 33.24], [-1.27, 5.19, 32.64], [1.95, 7.57, 32.29], [2.02, 5.4, 31.41], [-0.21, 4.91, 30.84], [1.14, 8.45, 30.27], [3.17, 4.86, 29.47], [-0.81, 5.81, 29.03], [2.56, 7.9, 28.46], [2.47, 5.91, 27.87], [0.48, 5.63, 27.42], [5.52, 6.24, 26.68], [3.36, 5.69, 26.02], [-1.99, 7.22, 25.01], [6.49, 5.22, 43.64], [6.43, 3.46, 42.77], [4.73, 2.49, 42.92], [5.76, 6.42, 42.16], [7.95, 2.83, 41.73], [3.89, 3.54, 40.96], [1.65, 3.18, 40.37], [7.07, 3.84, 39.81], [5.01, 3.14, 38.95], [5.15, 1.14, 38.6], [-0.8, 3.32, 38.0], [4.28, 4.28, 37.4], [2.35, 3.75, 37.05], [7.57, 4.49, 36.18], [5.35, 4.02, 35.62], [5.65, 1.76, 35.06], [-0.55, 4.03, 34.19], [4.75, 4.94, 33.84], [2.93, 4.22, 33.24], [2.86, 2.27, 32.64], [6.08, 4.65, 32.29], [6.15, 2.48, 31.41], [3.92, 1.96, 30.86], [5.28, 5.54, 30.27], [7.26, 1.96, 29.46], [3.31, 2.88, 29.1], [6.65, 5.08, 28.42], [6.56, 3.07, 27.89], [4.59, 2.61, 27.51], [0.23, 3.39, 26.94], [7.46, 2.78, 26.09], [3.93, 3.63, 25.23], [1.33, 2.3, 43.64], [1.27, 0.54, 42.77], [5.76, 8.32, 42.92], [0.6, 3.5, 42.16], [-0.3, 8.66, 41.73], [8.01, 0.62, 40.96], [5.77, 0.27, 40.37], [1.91, 0.93, 39.81], [9.13, 0.22, 38.95], [6.18, 6.97, 38.6], [3.32, 0.41, 38.0], [8.41, 1.37, 37.4], [6.47, 0.83, 37.05], [2.42, 1.58, 36.18], [0.19, 1.1, 35.62], [-2.6, 7.6, 35.06], [3.58, 1.12, 34.19], [-0.41, 2.03, 33.84], [7.05, 1.31, 33.24], [3.89, 8.1, 32.64], [0.92, 1.73, 32.29], [-2.1, 8.31, 31.41], [4.95, 7.8, 30.87], [0.05, 2.65, 30.32], [-0.97, 7.81, 29.47], [4.33, 8.71, 29.12], [1.47, 2.19, 28.51], [1.41, 0.22, 27.95], [5.65, 8.42, 27.58], [4.43, 0.37, 26.95], [2.27, 0.06, 26.12], [7.68, 0.4, 25.63]], "relaxed_positions_A": [[1.77, 5.19, 6.83], [5.5, 8.12, 6.8], [5.23, 0.87, 6.76], [3.97, 5.2, 6.87], [4.45, 2.97, 7.02], [-1.78, 7.34, 7.03], [6.57, 3.3, 7.16], [2.1, 3.13, 7.1], [-0.42, 5.6, 6.99], [7.39, 1.2, 7.18], [-0.76, 8.65, 8.35], [4.45, 6.7, 8.38], [2.08, 6.52, 8.5], [-0.49, 2.3, 8.65], [-1.51, 4.33, 8.61], [1.52, 8.74, 8.68], [6.69, 6.4, 8.78], [4.06, 2.18, 9.02], [1.71, 2.02, 8.96], [6.86, 0.11, 9.02], [-1.33, 7.49, 10.38], [6.68, 3.29, 10.42], [4.11, 5.67, 10.4], [-0.48, 5.33, 10.51], [1.74, 5.74, 10.59], [7.92, 1.39, 10.58], [2.07, 3.52, 10.66], [0.83, 7.92, 10.74], [0.86, 0.79, 10.76], [4.46, 3.44, 10.82], [3.95, 8.74, 12.1], [7.54, 4.51, 12.19], [-2.35, 6.8, 12.2], [3.83, 1.87, 12.33], [4.64, 6.56, 12.42], [1.55, 2.19, 12.42], [-0.74, 2.5, 12.52], [2.35, 6.32, 12.65], [1.74, 8.61, 12.66], [5.33, 4.38, 12.74], [7.93, 0.96, 14.08], [2.24, 3.55, 14.15], [-0.86, 5.19, 14.17], [1.01, 0.88, 14.25], [-1.74, 7.38, 14.32], [4.45, 3.01, 14.32], [0.49, 7.81, 14.39], [5.18, 7.49, 14.47], [5.7, 1.11, 14.48], [1.35, 5.61, 14.56], [5.45, 4.3, 15.89], [1.35, 2.32, 15.98], [8.27, 2.14, 15.99], [2.6, 6.7, 16.12], [4.64, 0.0, 16.21], [-1.55, 4.38, 16.21], [3.58, 2.05, 16.31], [-2.08, 6.61, 16.44], [4.83, 6.43, 16.45], [0.74, 4.45, 16.53], [4.83, 3.14, 17.87], [0.49, 7.64, 17.94], [1.01, 1.26, 17.95], [5.7, 0.94, 18.04], [7.93, 1.37, 18.11], [1.74, 5.74, 18.11], [5.18, 7.87, 18.18], [7.04, 3.56, 18.26], [3.95, 5.2, 18.27], [-1.74, 7.79, 18.35], [0.83, 4.36, 19.67], [4.44, 0.14, 19.78], [3.83, 2.43, 19.78], [6.92, 6.25, 19.92], [1.54, 2.17, 20.02], [4.63, 6.57, 20.0], [2.36, 6.89, 20.06], [8.52, 1.94, 20.23], [-1.35, 4.23, 20.23], [-0.88, 8.73, 20.29], [1.74, 5.36, 21.64], [5.3, 7.9, 21.79], [5.3, 0.86, 21.8], [4.09, 5.26, 21.79], [4.43, 3.05, 21.92], [-1.76, 7.38, 21.91], [6.69, 3.45, 22.03], [2.12, 3.12, 22.05], [-0.51, 5.46, 22.08], [7.57, 1.23, 22.19], [2.37, 0.11, 23.21], [4.32, 6.74, 23.53], [2.07, 6.75, 23.27], [-0.35, 2.43, 23.48], [-1.5, 4.33, 23.69], [4.63, 0.04, 23.76], [6.55, 6.22, 23.84], [4.07, 2.34, 24.07], [1.75, 2.02, 23.95], [6.89, 0.1, 24.09], [2.39, 8.11, 43.77], [2.32, 6.35, 42.89], [0.62, 5.38, 43.05], [4.75, 0.56, 42.28], [3.85, 5.72, 41.85], [-0.21, 6.43, 41.09], [6.82, 6.07, 40.5], [2.96, 6.73, 39.93], [0.91, 6.03, 39.07], [1.05, 4.03, 38.72], [4.38, 6.21, 38.12], [0.18, 7.17, 37.52], [-1.76, 6.64, 37.17], [3.47, 7.38, 36.3], [1.25, 6.91, 35.74], [1.55, 4.65, 35.18], [4.63, 6.92, 34.31], [0.65, 7.83, 33.96], [-1.17, 7.12, 33.36], [-1.24, 5.16, 32.76], [1.97, 7.54, 32.41], [2.04, 5.37, 31.54], [-0.18, 4.88, 30.97], [1.18, 8.43, 30.38], [3.21, 4.85, 29.6], [-0.76, 5.8, 29.16], [2.61, 7.9, 28.59], [2.52, 5.9, 28.02], [0.53, 5.64, 27.55], [5.64, 6.21, 26.79], [3.43, 5.73, 26.17], [-1.97, 7.25, 25.12], [6.51, 5.19, 43.77], [6.45, 3.43, 42.89], [4.75, 2.46, 43.05], [5.78, 6.39, 42.28], [7.97, 2.8, 41.85], [3.91, 3.51, 41.09], [1.67, 3.16, 40.5], [7.09, 3.82, 39.93], [5.03, 3.11, 39.07], [5.18, 1.11, 38.72], [-0.78, 3.3, 38.12], [4.31, 4.26, 37.52], [2.37, 3.72, 37.17], [7.59, 4.47, 36.3], [5.37, 3.99, 35.74], [5.67, 1.74, 35.18], [-0.53, 4.01, 34.31], [4.77, 4.92, 33.96], [2.95, 4.2, 33.36], [2.88, 2.24, 32.76], [6.1, 4.62, 32.41], [6.17, 2.45, 31.54], [3.95, 1.93, 30.99], [5.31, 5.52, 30.39], [7.31, 1.95, 29.59], [3.35, 2.87, 29.22], [6.7, 5.06, 28.55], [6.62, 3.06, 28.01], [4.64, 2.61, 27.63], [0.3, 3.38, 27.08], [7.52, 2.78, 26.22], [3.97, 3.67, 25.37], [1.36, 2.27, 43.77], [1.29, 0.52, 42.89], [5.78, 8.29, 43.05], [0.63, 3.48, 42.28], [-0.28, 8.64, 41.85], [8.04, 0.59, 41.09], [5.79, 0.24, 40.5], [1.93, 0.9, 39.93], [9.16, 0.2, 39.07], [6.21, 6.94, 38.72], [3.34, 0.38, 38.12], [8.43, 1.34, 37.52], [6.49, 0.8, 37.17], [2.44, 1.55, 36.3], [0.22, 1.08, 35.74], [-2.58, 7.57, 35.18], [3.6, 1.09, 34.31], [-0.38, 2.0, 33.96], [7.08, 1.28, 33.36], [3.91, 8.08, 32.76], [0.94, 1.71, 32.41], [-2.08, 8.29, 31.54], [4.98, 7.77, 30.99], [0.1, 2.63, 30.43], [-0.93, 7.79, 29.6], [4.38, 8.71, 29.24], [1.52, 2.17, 28.63], [1.47, 0.19, 28.08], [5.7, 8.41, 27.68], [4.47, 0.36, 27.11], [2.33, 0.05, 26.24], [7.73, 0.4, 25.74]], "largest_force_eV_per_A": 0.071}, "notes_on_the_results": {"warnings": ["In the slab of CuBSe₂, the elements' potentials have shifted from the bulk's by amounts that differ by 0.28 eV, and their mean places its edges.", "The joined cell has rearranged, moving an atom of Cu in CuBSe₂ by 2.0 Å, and another search could end elsewhere.", "The crystals have begun to react or mix, and the values include that. These atoms have lost at least half of their shortest bonds to their own crystal, and are bonded to the other: 1 Cu of CuBSe₂ (from Se to O)."]}, "run_times": ["structure search with the learned potential PET-MAD and D3 (196 atoms): 744 s on 16 vCPUs (AMD EPYC).", "r²SCAN+rVV10 potentials and edges of a bulk crystal in our DFT code (40 atoms): 15 s on 16 vCPUs (AMD EPYC).", "HSE06 band edges of a bulk crystal in our DFT code (40 atoms): 206 s on 60 vCPUs (AMD EPYC).", "r²SCAN+rVV10 potentials and edges of a bulk crystal in our DFT code (8 atoms): 9 s on 16 vCPUs (AMD EPYC).", "HSE06 band edges of a bulk crystal in our DFT code (8 atoms): 15 s on 16 vCPUs (AMD EPYC).", "r²SCAN+rVV10 relaxation of a slab in our DFT code, 7 runs (100 to 196 atoms): 216 to 9,253 s each on 16 vCPUs (AMD EPYC, Intel Xeon).", "r²SCAN+rVV10 single point of a slab in our DFT code, 3 runs (196 atoms): 1,256 to 2,505 s each on 60 vCPUs (AMD EPYC, Intel Xeon).", "r²SCAN+rVV10 single point of a slab in our DFT code, 2 runs (100 atoms): 446 to 473 s each on 16 vCPUs (AMD EPYC).", "r²SCAN+rVV10 relaxation of a slab in our DFT code, 2 runs (96 atoms): 72 to 95 s each on 16 vCPUs (AMD EPYC).", "r²SCAN+rVV10 single point of a slab in our DFT code, 2 runs (96 atoms): 127 to 259 s each on 16 vCPUs (AMD EPYC, Intel Xeon)."]}